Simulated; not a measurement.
{"material": "P6/mmm ScB₂(10-11) on F-43m SiGe(110)", "family": "metals on semiconductors and insulators", "design": {"substrate": "SiGe", "film": "ScB2", "fit": 1}, "method": "One abrupt interface between two stoichiometric slabs in vacuum, at 0 K, with the film strained to the substrate. Indices are on the axes of each space group's standard setting. Each crystal was relaxed beforehand in r²SCAN+rVV10 in VASP. The learned potential PET-MAD ranked its faces and endings, and with D3 chose the arrangement, and but for magnetic metals and some other magnets set the film's thinning and inner displacements and each slab's far face, which DFT holds as they are. r²SCAN+rVV10 in our DFT code (PAW, 480 eV, dipole correction) relaxed up to 6 Å on each side of the interface, and the same atoms of each slab alone, for up to three pairs of endings. The values are those of the pair with the highest work of separation less the cost of its two cuts, which is the potential's less what the bare slabs gain in DFT. Band edges are those of the unstrained bulk crystals in HSE06, plus any spin–orbit shift from r²SCAN in VASP, lined up by the atoms' potentials in each slab's middle, and followed to the interface along any field there.", "check_against_measurements": {"summary": "The barriers were compared with published measurements on 249 pairs, whatever face was measured and with a pair's two barriers related by its measured gap, and were 0.45 eV off for electrons and 0.53 for holes (root mean square), with the largest misses on wide gaps. Their differences between two substrates under one metal beat predicting none, though for electrons only narrowly without the gaps of over 5 eV, but those between two metals on one substrate didn't: they were 0.44 eV off against 0.38, though 70% of those measured at 0.2 eV or more had the right sign. The works were compared with those of 62 pairs, mostly from liquid drops on ceramics or glass and then raised by 28% (the median by which the solid metals' calculated surface energies exceed their liquids' measured surface tensions), and were 0.76 J/m² too high on average, most of all on nitrides, SiC and diamond, and their differences were worse than predicting none (1.04 against 0.54 J/m²). The dipole is unchecked. Where two metals' barriers were calculated to differ by 0.65 eV or more, the measured difference was typically a third of that, so a ranking of metals is the calculation's, and may not hold in real contacts. The 25 electron barriers that were calculated at 0.6 eV or less, with 1.5 eV or more for holes, were 0.5 eV too low on average. About a fifth of the library was added after this comparison: most of its magnets, ordered alloys and semimetals, every crystal of over 24 atoms, and those with Pr, Nd or a noble gas. Eleven electron barriers with those metals, seven of them Cr's, were then 0.77 eV off, or 0.43 without Cr on BN, which was 2.2 eV too low. Three more were stopped unfinished.", "properties": {"electron barrier": {"bar": "missed, with an error in a change of substrate of 0.63 eV, against a bar of 0.40 and 1.31 for predicting no change", "least_change_taken_as_resolved": "0.65 eV"}, "hole barrier": {"bar": "missed, with an error in a change of substrate of 0.80 eV, against a bar of 0.40 and 1.71 for predicting no change", "least_change_taken_as_resolved": "0.8 eV"}}, "failed": {"a barrier's change between two metals on one substrate": "an error of 0.44 eV, against a bar of 0.40 and 0.38 for predicting no change", "work of separation": "an error in a change of 1.04 J/m², against a bar of 0.45 and 0.54 for predicting no change"}}, "known_limit": "Against measurements of liquid metals on crystals with a gap, this method's works of separation did worse than predicting no change. They are those of ideal, clean faces, and can be many times the measured ones, above all on diamond, SiC and nitrides. Our DFT code often warns that a k-mesh, which is shifted off Γ, lacks the crystal's symmetry. For 107 bulk crystals with that warning, the HSE06 gaps were within 0.1 eV of VASP's. Its effect on the slabs is untested.", "warnings": ["Nothing tests how far the two crystals would react in time, or whether this interface could be grown. Other faces, endings or oxygen contents can give very different values."], "caution": "Some of these results are doubtful; see the notes after them.", "substrate": {"formula": "SiGe", "space_group": "F-43m", "lattice_lengths_A": [5.53, 5.53, 5.53], "face": "(110)", "cells_in_the_ending": 1, "outer_planes_before_relaxing": "SiGe, SiGe at 2.0 Å", "on_the_relaxed_bare_face": "each element's outermost atom lies at a depth of 0.0 Å for Ge and 0.8 Å for Si", "hse06_gap_eV": 1.01, "r2scan_rvv10_gap_without_spin_orbit_coupling_eV": 0.72, "spin_orbit_coupling_included": true, "bare_ionisation_energy_eV": 5.16, "bare_electron_affinity_eV": 4.15}, "film": {"formula": "ScB2", "space_group": "P6/mmm", "lattice_lengths_A": [3.143, 3.143, 3.53], "face": "(10-11)", "cells_in_the_ending": 1, "outer_planes_before_relaxing": "B, Sc at 0.4 Å, B at 0.7 Å, B at 2.2 Å", "on_the_relaxed_bare_face": "each element's outermost atom lies at a depth of 0.0 Å for B and 0.1 Å for Sc", "note": "The lattice lengths are the unstrained crystal's, and the bare levels the strained film's.", "bare_work_function_eV": 3.82}, "fit": "6 cells of ScB₂(10-11) on 4 of SiGe(110), with [2-1-1-3] along [1-1-1], in 86.5 Å² and 212 atoms; the film is strained by +1.6% and +1.3% in the plane and −0.2% along its normal", "values": {"electron_barrier_eV": 0.72, "hole_barrier_eV": 0.29, "work_of_separation_J_per_m2": 2.37, "shortest_distance_across_A": 2.02, "interface_dipole_eV": -1.05}, "standard_errors": {}, "definitions": {"electron_barrier_eV": "The substrate's conduction edge less the Fermi level.", "hole_barrier_eV": "The Fermi level less the substrate's valence edge.", "work_of_separation_J_per_m2": "The energy to part the interface into two relaxed slabs, with the film still strained.", "shortest_distance_across_A": "The shortest distance between an atom of the substrate and one of the film.", "interface_dipole_eV": "How far joining raises the film's levels against the substrate's, from where a common vacuum level puts them."}, "search": ["the learned potential PET-MAD, with D3's dispersion, relaxed 32 placings, and has a work of separation of 2.59 J/m² for this one", "SiGe ends, before relaxing and in one cell of its face, in SiGe, SiGe at 2.0 Å", "ScB₂ ends, before relaxing and in one cell of its face, in B, Sc at 0.4 Å, B at 0.7 Å, B at 2.2 Å", "the far face of SiGe, away from the interface, is capped with hydrogen, which the count of atoms includes"], "other_endings": [], "bonding": "shortest distance across 2.02 Å (B–Si, the film's atom first); contacts within 1.17 times their covalent radii and 0.7 Å of both atoms' shortest: B–Si 3.5 per nm² at 2.02–2.13 Å, B–Ge 3.5 per nm² at 2.16–2.28 Å, Sc–Ge 6.9 per nm² at 2.62–3.18 Å, Sc–Si 2.3 per nm² at 2.64–2.70 Å", "structure": {"cell_A": [[7.821, 5.53, 0.0], [-7.821, 5.53, 0.0], [0.0, 0.0, 50.4]], "symbols": "Ge Si Ge Si Ge Si Ge Si Ge Si Ge Si Ge Si Ge Si Ge Si Ge Si Ge Si Ge Si H H Ge Si Ge Si Ge Si Ge Si Ge Si Ge Si Ge Si Ge Si Ge Si Ge Si Ge Si Ge Si H H Ge Si Ge Si Ge Si Ge Si Ge Si Ge Si Ge Si Ge Si Ge Si Ge Si Ge Si Ge Si H H Ge Si Ge Si Ge Si Ge Si Ge Si Ge Si Ge Si Ge Si Ge Si Ge Si Ge Si Ge Si H H B Sc B B Sc B B Sc B B Sc B B Sc B B Sc B B Sc B B Sc B B Sc B B Sc B B Sc B B Sc B B Sc B B Sc B B Sc B B Sc B B Sc B B Sc B B Sc B B Sc B B Sc B B Sc B B Sc B B Sc B B Sc B B Sc B B Sc B B Sc B B Sc B B Sc B B Sc B B Sc B B Sc B B Sc B B Sc B B Sc B", "substrate_atoms": 104, "positions_from_the_learned_potential_A": [[-1.95, 8.28, 8.58], [0.01, 6.93, 8.57], [-3.9, 5.53, 10.5], [5.87, 4.15, 10.5], [-1.95, 8.3, 12.46], [-3.91, 6.91, 12.45], [-3.91, 5.53, 14.41], [-1.96, 9.68, 14.41], [-1.96, 8.3, 16.36], [-3.91, 6.91, 16.36], [3.91, 5.53, 18.32], [5.87, 4.15, 18.32], [-1.96, 8.3, 20.28], [-3.91, 6.91, 20.28], [-3.91, 5.53, 22.23], [5.87, 4.15, 22.23], [-1.96, 8.3, 24.19], [-3.91, 6.91, 24.19], [-3.92, 5.51, 26.13], [5.87, 4.16, 26.12], [-1.93, 8.22, 27.98], [-4.0, 7.0, 28.0], [-4.26, 5.87, 30.02], [-1.7, 9.43, 30.0], [-1.95, 9.17, 7.33], [0.01, 6.05, 7.36], [1.96, 2.75, 8.58], [-3.9, 6.93, 8.57], [-7.81, 5.53, 10.5], [1.96, 4.15, 10.5], [1.96, 2.77, 12.46], [0.0, 1.38, 12.45], [0.0, 0.0, 14.41], [1.96, 4.15, 14.41], [1.96, 2.77, 16.36], [-0.0, 1.38, 16.36], [-0.0, 5.53, 18.32], [1.96, 4.15, 18.32], [1.96, 2.77, 20.28], [0.0, 1.38, 20.28], [0.0, 0.0, 22.23], [1.96, 4.15, 22.23], [1.96, 2.77, 24.19], [0.0, 1.38, 24.19], [-0.0, 0.02, 26.16], [1.94, 4.19, 26.12], [1.89, 2.83, 28.07], [-0.03, 1.42, 28.14], [0.15, 10.86, 29.87], [1.62, 3.99, 30.16], [1.96, 3.64, 7.33], [-3.9, 6.05, 7.36], [1.96, 8.28, 8.58], [3.92, 6.93, 8.57], [0.01, 5.53, 10.5], [-5.86, 4.15, 10.5], [1.96, 8.3, 12.46], [0.0, 6.91, 12.45], [0.0, 5.53, 14.41], [1.96, 9.68, 14.41], [1.96, 8.3, 16.36], [0.0, 6.91, 16.36], [-0.0, 11.06, 18.32], [1.96, 9.68, 18.32], [1.96, 8.3, 20.28], [0.0, 6.91, 20.28], [0.0, 5.53, 22.23], [1.96, 9.68, 22.23], [1.96, 8.3, 24.19], [0.0, 6.91, 24.19], [-0.03, 5.5, 26.09], [1.96, 9.66, 26.17], [2.05, 8.19, 28.07], [0.04, 6.92, 27.98], [-0.04, 5.74, 30.03], [1.99, 9.35, 30.16], [1.96, 9.17, 7.33], [3.92, 6.05, 7.36], [-1.95, 2.75, 8.58], [0.01, 1.4, 8.57], [3.92, 5.53, 10.5], [-1.95, 4.15, 10.5], [-1.95, 2.77, 12.46], [3.91, 6.91, 12.45], [3.91, 5.53, 14.41], [-1.96, 4.15, 14.41], [-1.96, 2.77, 16.36], [3.91, 6.91, 16.36], [-3.91, 5.53, 18.32], [-1.96, 4.15, 18.32], [-1.96, 2.77, 20.28], [3.91, 6.91, 20.28], [3.91, 5.53, 22.23], [-1.96, 4.15, 22.23], [-1.96, 2.77, 24.19], [3.91, 6.91, 24.19], [3.93, 5.53, 26.15], [-1.97, 4.1, 26.21], [-2.01, 2.82, 28.3], [3.98, 6.79, 28.19], [4.11, 5.35, 30.13], [-2.19, 4.57, 30.07], [-1.95, 3.64, 7.33], [0.01, 0.52, 7.36], [2.14, 8.06, 43.07], [-5.87, 5.03, 42.97], [0.51, 8.52, 42.62], [-0.18, 7.55, 41.15], [2.28, 8.26, 40.73], [-5.7, 5.27, 40.44], [1.48, 9.9, 38.99], [0.01, 7.82, 38.64], [2.46, 8.52, 38.29], [1.82, 7.6, 36.85], [-6.17, 4.62, 36.5], [0.2, 8.08, 36.14], [-4.36, 4.39, 34.73], [1.98, 7.88, 34.33], [-6.01, 4.89, 34.0], [1.15, 9.52, 32.61], [-4.12, 4.6, 32.28], [2.18, 8.25, 31.88], [-0.47, 9.9, 43.07], [-0.66, 1.35, 42.97], [5.72, 4.83, 42.62], [5.04, 3.86, 41.15], [-0.33, 10.1, 40.73], [-0.49, 1.58, 40.44], [6.7, 6.21, 38.99], [5.23, 4.13, 38.64], [-0.14, 10.36, 38.29], [-0.79, 9.45, 36.85], [-0.95, 0.93, 36.5], [5.41, 4.38, 36.15], [0.85, 0.72, 34.71], [-0.63, 9.72, 34.36], [-0.79, 1.19, 33.99], [6.31, 5.83, 32.62], [1.07, 0.98, 32.19], [-0.5, 10.12, 31.91], [-1.77, 5.29, 43.07], [-1.96, 7.8, 42.97], [-3.4, 5.75, 42.62], [-4.09, 4.78, 41.15], [-1.63, 5.49, 40.73], [-1.79, 8.03, 40.44], [-2.43, 7.13, 38.99], [-3.9, 5.06, 38.64], [-1.45, 5.76, 38.29], [-2.1, 4.84, 36.85], [-2.25, 7.38, 36.5], [-3.72, 5.3, 36.15], [-0.44, 7.17, 34.71], [-1.9, 5.09, 34.39], [-2.04, 7.62, 34.01], [-2.66, 6.69, 32.59], [-0.29, 7.47, 32.16], [-1.62, 5.32, 31.98], [4.74, 6.21, 43.07], [-3.26, 3.19, 42.97], [3.11, 6.67, 42.62], [2.43, 5.7, 41.15], [4.88, 6.42, 40.73], [-3.1, 3.43, 40.44], [4.09, 8.05, 38.99], [2.62, 5.98, 38.64], [5.07, 6.68, 38.29], [4.42, 5.76, 36.85], [-3.56, 2.77, 36.5], [2.79, 6.23, 36.14], [-1.76, 2.56, 34.71], [4.57, 6.02, 34.39], [-3.38, 3.02, 34.01], [3.77, 7.66, 32.54], [-1.57, 2.77, 32.18], [4.72, 6.31, 31.98], [-4.38, 7.13, 43.07], [3.25, 4.11, 42.97], [1.81, 2.07, 42.62], [1.12, 1.1, 41.15], [-4.24, 7.34, 40.73], [3.42, 4.35, 40.44], [2.79, 3.45, 38.99], [1.31, 1.37, 38.64], [-4.05, 7.6, 38.29], [-4.7, 6.68, 36.85], [2.96, 3.69, 36.5], [1.49, 1.62, 36.14], [4.77, 3.47, 34.73], [-4.5, 6.91, 34.39], [3.15, 3.92, 34.0], [2.54, 2.95, 32.59], [4.88, 3.7, 32.3], [-4.25, 7.11, 31.95], [0.83, 3.45, 43.07], [0.65, 5.95, 42.97], [-0.8, 3.91, 42.62], [-1.48, 2.94, 41.15], [0.97, 3.65, 40.73], [0.82, 6.19, 40.44], [0.18, 5.29, 38.99], [-1.29, 3.21, 38.64], [1.16, 3.91, 38.29], [0.51, 3.0, 36.85], [0.35, 5.54, 36.5], [-1.11, 3.46, 36.15], [2.15, 5.32, 34.72], [0.71, 3.23, 34.36], [0.54, 5.8, 34.0], [-0.09, 4.82, 32.67], [2.27, 5.61, 32.21], [0.94, 3.48, 31.97]], "relaxed_positions_A": [[-1.95, 8.28, 8.58], [0.01, 6.93, 8.57], [-3.9, 5.53, 10.5], [5.87, 4.15, 10.5], [-1.95, 8.3, 12.46], [-3.91, 6.91, 12.45], [-3.91, 5.53, 14.41], [-1.96, 9.68, 14.41], [-1.96, 8.3, 16.36], [-3.91, 6.91, 16.36], [3.91, 5.53, 18.32], [5.87, 4.15, 18.32], [-1.96, 8.3, 20.28], [-3.91, 6.91, 20.28], [-3.91, 5.53, 22.23], [5.87, 4.15, 22.23], [-1.96, 8.3, 24.19], [-3.91, 6.91, 24.19], [-3.91, 5.52, 26.12], [5.86, 4.16, 26.11], [-1.94, 8.21, 27.96], [-4.01, 7.0, 27.99], [-4.25, 5.9, 30.04], [-1.7, 9.4, 29.98], [-1.95, 9.17, 7.33], [0.01, 6.05, 7.36], [1.96, 2.75, 8.58], [-3.9, 6.93, 8.57], [-7.81, 5.53, 10.5], [1.96, 4.15, 10.5], [1.96, 2.77, 12.46], [0.0, 1.38, 12.45], [0.0, 0.0, 14.41], [1.96, 4.15, 14.41], [1.96, 2.77, 16.36], [0.0, 1.38, 16.36], [0.0, 5.53, 18.32], [1.96, 4.15, 18.32], [1.96, 2.77, 20.28], [0.0, 1.38, 20.28], [0.0, 0.0, 22.23], [1.96, 4.15, 22.23], [1.96, 2.77, 24.19], [0.0, 1.38, 24.19], [-0.01, 0.02, 26.17], [1.94, 4.18, 26.12], [1.88, 2.84, 28.08], [-0.03, 1.41, 28.15], [0.16, 10.81, 29.89], [1.54, 4.01, 30.14], [1.96, 3.64, 7.33], [-3.9, 6.05, 7.36], [1.96, 8.28, 8.58], [3.92, 6.93, 8.57], [0.01, 5.53, 10.5], [-5.86, 4.15, 10.5], [1.96, 8.3, 12.46], [0.0, 6.91, 12.45], [0.0, 5.53, 14.41], [1.96, 9.68, 14.41], [1.96, 8.3, 16.36], [0.0, 6.91, 16.36], [0.0, 11.06, 18.32], [1.96, 9.68, 18.32], [1.96, 8.3, 20.28], [0.0, 6.91, 20.28], [0.0, 5.53, 22.23], [1.96, 9.68, 22.23], [1.96, 8.3, 24.19], [0.0, 6.91, 24.19], [-0.02, 5.49, 26.07], [1.97, 9.68, 26.14], [2.08, 8.22, 28.03], [0.06, 6.95, 27.91], [-0.0, 5.85, 29.97], [2.04, 9.33, 30.12], [1.96, 9.17, 7.33], [3.92, 6.05, 7.36], [-1.95, 2.75, 8.58], [0.01, 1.4, 8.57], [3.92, 5.53, 10.5], [-1.95, 4.15, 10.5], [-1.95, 2.77, 12.46], [3.91, 6.91, 12.45], [3.91, 5.53, 14.41], [-1.96, 4.15, 14.41], [-1.96, 2.77, 16.36], [3.91, 6.91, 16.36], [-3.91, 5.53, 18.32], [-1.96, 4.15, 18.32], [-1.96, 2.77, 20.28], [3.91, 6.91, 20.28], [3.91, 5.53, 22.23], [-1.96, 4.15, 22.23], [-1.96, 2.77, 24.19], [3.91, 6.91, 24.19], [3.93, 5.53, 26.14], [-1.97, 4.11, 26.22], [-2.0, 2.82, 28.32], [3.99, 6.79, 28.17], [4.15, 5.37, 30.14], [-2.13, 4.66, 30.08], [-1.95, 3.64, 7.33], [0.01, 0.52, 7.36], [2.15, 8.07, 43.1], [-5.86, 5.05, 43.0], [0.52, 8.53, 42.65], [-0.16, 7.56, 41.18], [2.29, 8.27, 40.76], [-5.69, 5.28, 40.48], [1.5, 9.91, 39.02], [0.03, 7.84, 38.67], [2.48, 8.53, 38.32], [1.83, 7.62, 36.88], [-6.17, 4.62, 36.52], [0.2, 8.08, 36.17], [-4.36, 4.4, 34.76], [1.99, 7.88, 34.33], [-6.01, 4.89, 34.04], [1.13, 9.52, 32.67], [-4.14, 4.58, 32.3], [2.17, 8.27, 31.91], [-0.45, 9.91, 43.1], [-0.64, 1.36, 43.0], [5.74, 4.84, 42.65], [5.05, 3.87, 41.18], [-0.32, 10.12, 40.76], [-0.47, 1.6, 40.48], [6.71, 6.22, 39.02], [5.24, 4.15, 38.67], [-0.13, 10.38, 38.32], [-0.78, 9.46, 36.88], [-0.94, 0.93, 36.51], [5.42, 4.39, 36.17], [0.85, 0.72, 34.73], [-0.63, 9.71, 34.37], [-0.79, 1.18, 34.02], [6.3, 5.81, 32.65], [1.08, 0.98, 32.18], [-0.48, 10.12, 31.95], [-1.76, 5.3, 43.1], [-1.94, 7.81, 43.0], [-3.39, 5.77, 42.65], [-4.07, 4.8, 41.18], [-1.62, 5.51, 40.76], [-1.78, 8.05, 40.48], [-2.41, 7.15, 39.02], [-3.88, 5.07, 38.67], [-1.43, 5.77, 38.32], [-2.08, 4.85, 36.88], [-2.24, 7.39, 36.51], [-3.71, 5.32, 36.18], [-0.44, 7.16, 34.74], [-1.9, 5.08, 34.42], [-2.04, 7.63, 34.02], [-2.68, 6.66, 32.64], [-0.31, 7.47, 32.16], [-1.65, 5.28, 32.05], [4.76, 6.23, 43.1], [-3.25, 3.2, 43.0], [3.13, 6.69, 42.65], [2.44, 5.72, 41.18], [4.9, 6.43, 40.76], [-3.08, 3.44, 40.48], [4.11, 8.07, 39.02], [2.63, 5.99, 38.67], [5.09, 6.69, 38.32], [4.44, 5.77, 36.88], [-3.55, 2.78, 36.52], [2.81, 6.24, 36.17], [-1.75, 2.56, 34.75], [4.57, 6.03, 34.4], [-3.37, 3.02, 34.04], [3.77, 7.65, 32.61], [-1.57, 2.78, 32.2], [4.73, 6.32, 31.99], [-4.37, 7.15, 43.1], [3.27, 4.12, 43.0], [1.83, 2.08, 42.65], [1.14, 1.11, 41.18], [-4.23, 7.35, 40.76], [3.44, 4.36, 40.48], [2.8, 3.46, 39.02], [1.33, 1.38, 38.67], [-4.04, 7.61, 38.32], [-4.69, 6.7, 36.88], [2.97, 3.7, 36.52], [1.5, 1.63, 36.17], [4.77, 3.47, 34.76], [-4.5, 6.9, 34.4], [3.15, 3.92, 34.02], [2.54, 2.94, 32.62], [4.88, 3.68, 32.3], [-4.26, 7.11, 31.97], [0.85, 3.46, 43.1], [0.66, 5.97, 43.0], [-0.78, 3.92, 42.65], [-1.47, 2.95, 41.18], [0.99, 3.66, 40.76], [0.83, 6.2, 40.48], [0.19, 5.3, 39.02], [-1.28, 3.23, 38.67], [1.18, 3.93, 38.32], [0.53, 3.01, 36.88], [0.37, 5.54, 36.52], [-1.1, 3.46, 36.18], [2.16, 5.32, 34.73], [0.71, 3.22, 34.37], [0.54, 5.78, 34.03], [-0.1, 4.81, 32.7], [2.26, 5.62, 32.18], [0.93, 3.47, 31.99]], "largest_force_eV_per_A": 0.027}, "notes_on_the_results": {"warnings": ["Alone, the slab of SiGe has states deep in its gap, as a face that isn't fully reconstructed does. Its bare levels, the dipole and the work may therefore be far from a real surface's, and so may the line-up where the crystals hardly bond."]}, "run_times": ["structure search with the learned potential PET-MAD and D3 (212 atoms): 389 s on 16 vCPUs (Intel Xeon).", "r²SCAN+rVV10 potentials and edges of a bulk crystal in our DFT code (2 atoms): 3 s on 16 vCPUs (AMD EPYC).", "HSE06 band edges of a bulk crystal in our DFT code (2 atoms): 4 s on 16 vCPUs (AMD EPYC).", "r²SCAN+rVV10 relaxation of a slab in our DFT code, 3 runs (104 to 212 atoms): 67 to 350 s each on 16 vCPUs (AMD EPYC).", "r²SCAN+rVV10 single point of a slab in our DFT code (212 atoms): 629 s on 60 vCPUs (Intel Xeon).", "r²SCAN+rVV10 single point of a slab in our DFT code, 2 runs (104 to 108 atoms): 90 to 286 s each on 16 vCPUs (AMD EPYC, Intel Xeon)."]}